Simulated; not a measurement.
{"series": "Adsorption of compounds of Al on fluorinated monoclinic ZrO₂(-111), with 18.0 F per nm², beyond DFT", "what_changes": "the ligands", "about": "These values are gathered from the members' own records, and the series may have further members that aren't given here. A pair of members is compared in the methods that have both. The methods disagree on it if two put it in opposite orders, each by more than any stated margin, and it's otherwise too close to tell if one is within that margin. Signs are counted likewise. A percentage is null where the mean size is within the margin. Agreement between methods doesn't show that they're right.", "quantities": [{"quantity": "adsorption energy, in eV", "methods_and_checks": ["Plane-wave PAW DFT, with one adsorbate in a periodic slab's cell. A learned potential proposed the poses, r²SCAN+rVV10 relaxed the best, and the other functionals took its lowest structure, which they relaxed again on metals and left as it was elsewhere, so another form may be lower in them. Each value is for the lowest structure found in which the adsorbate stays whole, counted from the clean slab and the free adsorbate, and is negative for binding. A member that reacted in every start, or in effect in its lowest structure, is missing. Reactions weren't searched for and no barrier was calculated, so a member with no remark on a lower product may be only metastable too. Members can also differ in their cell, as each one's coverage shows, and unlike surfaces in their slab's thickness and in how fully they're ended. The methods beyond DFT are single points on r²SCAN+rVV10's structures. The RPA takes the whole slab and PBEsol's orbitals, and rSE adds renormalised single excitations. A CCSD(T)-corrected value is RPA+rSE's on the slab, or failing that r²SCAN+rVV10's, plus CCSD(T)'s difference from it on a capped cluster."], "members": [{"member": "AlCl3", "note": "0.8 per nm²; Cl bonded to the surface's Zr at 2.72 Å, with 2 Zr–O and 1 Zr–F bonds of the slab opened; counted from a metastable form of the clean slab; counted from the monomer, though its vapour can be largely dimers; in r²SCAN+rVV10 its class is unchecked against measurements; in RPA+rSE its class is unchecked against measurements", "RPA+rSE": -1.4, "RPA": -1.25, "r²SCAN+rVV10": -1.48, "rev-vdW-DF2": -1.12, "RPBE-D3": -0.84, "HSE06-D3": -1.5, "ωB97M-V": -1.52}, {"member": "AlMe2Cl", "note": "0.8 per nm²; Cl bonded to the surface's Zr at 2.69 Å, with 1 Zr–F bond of the slab opened; counted from a metastable form of the clean slab; counted from the monomer, though its vapour can be largely dimers; the search also met a lower product of a reaction, at -1.57 eV in r²SCAN+rVV10; in r²SCAN+rVV10 its class is unchecked against measurements; in RPA+rSE its class is unchecked against measurements", "RPA+rSE": -1.39, "RPA": -1.3, "r²SCAN+rVV10": -1.45, "rev-vdW-DF2": -1.19, "RPBE-D3": -0.98, "HSE06-D3": -1.6, "ωB97M-V": -1.49}], "agreement": {"margin": 0.05, "all methods": {"on_each_member's_sign": {"agree": 2, "disagree": 0}, "on_each_pair's_order": {"agree": 0, "disagree": 0, "too_close_to_tell": 1}}, "RPA against RPA+rSE": {"on_each_member's_sign": {"agree": 2, "disagree": 0}, "on_each_pair's_order": {"agree": 0, "disagree": 0, "too_close_to_tell": 1}, "mean_difference": 0.12, "mean_absolute_difference_as_percent_of_the_mean_size": 8.6, "mean_absolute_difference_in_changes_between_members_as_percent_of_their_mean_size": null}, "r²SCAN+rVV10 against RPA+rSE": {"on_each_member's_sign": {"agree": 2, "disagree": 0}, "on_each_pair's_order": {"agree": 0, "disagree": 0, "too_close_to_tell": 1}, "mean_difference": -0.07, "mean_absolute_difference_as_percent_of_the_mean_size": 5.0, "mean_absolute_difference_in_changes_between_members_as_percent_of_their_mean_size": null}, "rev-vdW-DF2 against RPA+rSE": {"on_each_member's_sign": {"agree": 2, "disagree": 0}, "on_each_pair's_order": {"agree": 0, "disagree": 0, "too_close_to_tell": 1}, "mean_difference": 0.24, "mean_absolute_difference_as_percent_of_the_mean_size": 17.2, "mean_absolute_difference_in_changes_between_members_as_percent_of_their_mean_size": null}, "RPBE-D3 against RPA+rSE": {"on_each_member's_sign": {"agree": 2, "disagree": 0}, "on_each_pair's_order": {"agree": 0, "disagree": 0, "too_close_to_tell": 1}, "mean_difference": 0.485, "mean_absolute_difference_as_percent_of_the_mean_size": 34.8, "mean_absolute_difference_in_changes_between_members_as_percent_of_their_mean_size": null}, "HSE06-D3 against RPA+rSE": {"on_each_member's_sign": {"agree": 2, "disagree": 0}, "on_each_pair's_order": {"agree": 0, "disagree": 0, "too_close_to_tell": 1}, "mean_difference": -0.155, "mean_absolute_difference_as_percent_of_the_mean_size": 11.1, "mean_absolute_difference_in_changes_between_members_as_percent_of_their_mean_size": null}, "ωB97M-V against RPA+rSE": {"on_each_member's_sign": {"agree": 2, "disagree": 0}, "on_each_pair's_order": {"agree": 0, "disagree": 0, "too_close_to_tell": 1}, "mean_difference": -0.11, "mean_absolute_difference_as_percent_of_the_mean_size": 7.9, "mean_absolute_difference_in_changes_between_members_as_percent_of_their_mean_size": null}}}]}